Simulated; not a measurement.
{"material": "amorphous Sb₂₄Se₇₆", "family": "chalcogenide glasses", "design": {"Ge": 0, "As": 0, "Sb": 24, "Si": 0, "Ga": 0, "chalcogens": {"Se": 100}}, "nominal_atomic_percent": {"Sb": 24, "Se": 76.0}, "method": "One small cell of this glass. Two learned potentials were used, both NEPs fitted to r²SCAN-D3. The second is the first, fitted further with 1,739 structures of Sb with S, Se or Te. The second quenched this cell from the melt, at the density of its own larger glasses. The first's quench, which is also among the runs, only gave the glass's own record its density. r²SCAN-D3 in the DFT code relaxed the atoms without spin, with the volume held, and HSE06 was run on the result. A gap lies between a cell's highest filled and lowest empty levels at Γ. The gap without tail states leaves about four orbitals per hundred atoms out of each band. The formation energy is from the elements' crystals, with no correction. The quench is many orders of magnitude faster than any real melt's, and the glass has no hydrogen or pores, so a deposited film may be denser or lighter. This composition may crystallise or unmix when it is really melted. The potentials' structures are approximate, which can leave the gaps a little too narrow, and the second's haven't been compared with measurements. No glass with Sb and without Ge was compared with measurements.", "check_against_measurements": "None of these values has been checked against measurements.", "atoms_in_the_cell": {"Sb": 20, "Se": 62}, "shows_crystalline_order": false, "formation_energy_ev_per_atom": -0.063, "r2scan_gap_ev": null, "r2scan_gap_without_tail_states_ev": 1.491, "hse06_gap_ev": null, "hse06_gap_without_tail_states_ev": 1.993, "relaxation": {"converged": true, "largest_force_left_ev_per_angstrom": 0.049}, "structure_from_the_learned_potential": {"cubic_cell_side_angstrom": 13.675, "positions_angstrom": {"Sb": [[8.095, 9.104, 4.492], [2.839, 12.716, 8.547], [7.041, 5.878, 10.843], [3.188, 11.774, 12.3], [4.137, 8.695, 5.178], [1.247, 1.85, 5.578], [12.587, 0.082, 0.442], [4.84, 8.269, 8.828], [7.809, 10.995, 9.086], [9.792, 13.645, 5.309], [7.378, 10.169, 0.124], [6.238, 0.406, 13.469], [6.178, 1.297, 5.925], [2.676, 10.025, 1.938], [0.889, 7.483, 4.552], [10.152, 5.912, 7.824], [9.238, 2.358, 8.351], [4.284, 2.672, 3.011], [6.145, 12.51, 3.148], [11.68, 3.645, 4.43]], "Se": [[5.582, 12.481, 11.496], [2.389, 0.105, 3.981], [6.725, 1.481, 3.107], [9.777, 3.005, 2.778], [10.298, 0.037, 7.851], [9.451, 11.607, 11.07], [13.404, 6.823, 13.303], [6.72, 9.083, 10.484], [12.743, 4.931, 12.043], [2.532, 7.215, 6.583], [9.193, 2.927, 12.946], [13.437, 4.346, 2.63], [10.485, 1.569, 11.473], [11.685, 7.298, 5.25], [8.6, 6.763, 3.408], [6.618, 3.263, 11.091], [0.648, 4.675, 10.337], [2.263, 6.291, 10.825], [13.025, 11.753, 2.064], [3.984, 9.542, 13.404], [9.846, 9.339, 0.471], [1.481, 2.992, 13.479], [2.265, 0.904, 10.355], [13.277, 12.515, 11.922], [7.589, 6.474, 13.355], [9.548, 9.415, 7.919], [0.256, 10.373, 7.118], [13.618, 0.773, 10.593], [10.033, 10.527, 3.376], [7.534, 12.382, 5.758], [9.769, 7.311, 12.954], [5.127, 2.986, 9.284], [5.972, 0.928, 8.581], [11.168, 9.051, 9.603], [10.901, 3.58, 0.771], [4.311, 13.143, 1.308], [5.262, 10.152, 7.116], [6.345, 9.516, 2.545], [0.953, 10.126, 4.87], [2.504, 10.618, 10.02], [1.65, 4.022, 4.046], [12.645, 1.213, 4.461], [6.402, 6.503, 7.59], [4.154, 12.747, 5.16], [2.725, 7.491, 2.565], [0.286, 10.034, 0.771], [11.093, 11.357, 5.282], [0.888, 8.016, 11.65], [5.945, 6.747, 5.309], [0.435, 12.678, 7.453], [8.598, 0.132, 11.182], [4.423, 3.226, 5.558], [8.372, 2.857, 5.942], [12.279, 7.261, 8.613], [11.472, 3.651, 7.854], [1.325, 0.966, 0.957], [5.467, 4.911, 2.244], [3.814, 3.092, 13.134], [9.537, 5.478, 10.324], [10.905, 6.869, 3.094], [4.407, 5.263, 0.186], [8.094, 12.582, 0.983]]}}, "structure_relaxed_by_dft": {"cubic_cell_side_angstrom": 13.675, "positions_angstrom": {"Sb": [[8.053, 9.113, 4.571], [3.032, 12.529, 8.691], [6.831, 5.748, 10.877], [3.12, 11.585, 12.348], [3.946, 8.861, 5.224], [1.275, 1.901, 5.578], [12.715, 13.497, 0.421], [4.794, 8.172, 8.808], [7.59, 10.835, 9.321], [9.975, 13.66, 5.443], [7.496, 10.226, 0.216], [6.21, 0.343, 13.441], [6.376, 1.474, 5.828], [2.656, 9.883, 1.832], [0.791, 7.486, 4.592], [10.045, 6.235, 7.63], [9.429, 2.515, 8.347], [4.337, 2.769, 2.942], [6.283, 12.531, 3.166], [11.731, 3.909, 4.247]], "Se": [[5.446, 12.495, 11.465], [2.516, 0.187, 4.026], [6.763, 1.577, 3.114], [10.037, 2.896, 2.545], [10.765, 0.295, 7.873], [9.15, 11.438, 11.421], [13.162, 6.331, 13.071], [6.533, 8.877, 10.665], [12.554, 4.953, 11.325], [2.418, 7.277, 6.651], [9.663, 3.189, 12.681], [0.002, 4.484, 2.58], [10.395, 1.351, 11.347], [11.789, 7.455, 5.655], [8.758, 6.707, 3.789], [6.535, 3.107, 11.271], [0.908, 5.051, 9.937], [2.138, 6.61, 11.119], [13.246, 11.814, 2.346], [3.859, 9.267, 13.308], [9.789, 9.086, 0.633], [1.241, 2.866, 13.2], [2.047, 0.589, 10.473], [13.35, 11.847, 12.189], [7.811, 6.171, 13.274], [9.458, 9.634, 7.957], [0.166, 10.379, 7.098], [13.466, 13.65, 10.651], [9.849, 10.636, 3.351], [7.604, 12.741, 6.16], [9.497, 7.664, 12.425], [4.95, 2.654, 9.578], [6.041, 0.966, 8.405], [11.215, 9.424, 9.537], [11.331, 3.401, 0.616], [4.421, 12.95, 1.362], [5.174, 10.19, 7.306], [6.329, 9.57, 2.602], [0.953, 10.114, 4.842], [2.522, 10.402, 10.102], [1.713, 4.194, 4.186], [12.77, 1.395, 4.377], [6.492, 6.606, 7.413], [4.335, 13.073, 5.283], [2.987, 7.511, 2.76], [0.075, 9.82, 1.184], [11.066, 11.307, 5.244], [0.42, 8.093, 11.795], [5.857, 6.956, 5.176], [0.714, 12.588, 7.433], [8.441, 0.02, 11.099], [4.564, 3.372, 5.465], [8.491, 3.058, 5.945], [12.202, 7.534, 8.525], [11.496, 4.023, 7.847], [1.324, 0.94, 0.917], [5.619, 4.757, 1.817], [3.487, 3.216, 12.662], [9.255, 5.511, 10.099], [11.045, 6.811, 3.348], [3.939, 5.206, 0.21], [8.168, 12.661, 0.999]]}}, "notes_on_the_results": {"why_null": "Values of r2scan_gap_ev and hse06_gap_ev that aren't known to be sound are left out."}, "run_times": ["the first learned potential's quench at 0.5 K/ps in LAMMPS, 4 melts to a run, 4 runs (400 atoms): 6,013 to 6,071 s each on 4 vCPUs (AMD EPYC).", "the second learned potential's quench at 0.5 K/ps in LAMMPS, 16 melts to a run: 6,467 s on 16 vCPUs (AMD EPYC).", "the second learned potential's quench of small cells in LAMMPS, 6 cells to a run: 151 s on 8 vCPUs (AMD EPYC).", "r²SCAN-D3 relaxation of the atoms in the DFT code, 6 cells to a run: 323 s on 16 vCPUs (AMD EPYC).", "HSE06 single point, 6 cells to a run: 505 s on 16 vCPUs (Intel Xeon).", "r²SCAN-D3 single point, 6 cells to a run: 72 s on 16 vCPUs (AMD EPYC)."]}